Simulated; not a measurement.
{"property": "how strain changes a point defect's energies", "host": "wurtzite GaN", "formula": "GaN", "defect": "Fe on a site of Ga paired with Mg on a site of Ga", "symbol": "Fe_Ga–Mg_Ga", "method": "Plane-wave PAW DFT, in a supercell of 300 sites with one k-point at Γ, Gaussian smearing of 0.01 eV and no symmetry, at 0 K and without vibrations, dispersion or spin–orbit coupling. Each charge starts from its own lowest site, structure and spin, which a search of many sites, rebonded shapes and random moves had found in r²SCAN and HSE06, without strain and with an older build. HSE06 relaxed the atoms to 0.005 eV/Å without strain, and to 0.01 at each strain of the series. DD-r²SCAN and r²SCAN each moved the atoms again, without strain. Each method has its own lattice and elastic constants, and its cutoff's middle is 510 eV in HSE06, 570 eV in DD-r²SCAN and 570 eV in r²SCAN. DD-r²SCAN is a dielectric-dependent global hybrid on r²SCAN, whose 18.4% of exact exchange is the inverse of r²SCAN's optical permittivity. G₀W₀ gives only the slope of the host's gap, on r²SCAN's orbitals and lattice and among 6×6×2 k-points, and warned that its gap or screening isn't converged. Each relaxed cell was searched for lower electronic states, with an open shell's net spin held. A strained one starts from the unstrained structure and magnetic order, so another form may come lower under strain. Dipoles come from the stress less the perfect supercell's, averaged over the defect's own symmetry. Charged formation energies have Kumagai and Oba's correction, with r²SCAN's static permittivity and its slope in the strain. Their dipoles take the band edge's own slope, in place of the program's estimated offset.", "known_error": "Against measurements, and as a share of their mean size, HSE06 missed the volumes of 12 dopants in Si, Ge, GaAs and diamond by 20% on average, the pressure shifts of 16 levels in Si, Ge, GaAs and InP by 19%, and the traceless dipoles of 6 defects in Si and diamond by 26%, with every clear sign right. Most of those levels' shifts are largely the band's own. No other host was checked, and so no oxide or nitride.", "definitions": "Strain and stress are positive in tension. The conventional cell's a lies along x and its b in the plane of x and y, and tensors are listed as xx, yy, zz, yz, xz and xy. The elastic dipole is minus the formation energy's slope in the strain, with the atoms' chemical potentials fixed. The relaxation volume is that energy's slope in the pressure, where 1 Å³ is 6.24 meV/GPa. It's the crystal's change of volume at a fixed number of sites. An atom's listed neighbours are only its nearest, and may leave out bonds that are over about a tenth longer. A charged defect's values depend on where its electrons go, and have the Fermi level tied to the valence band's top unless they name the conduction band. Where a strain splits either edge, dipoles and slopes take its mean, while the series takes the highest valence state and the lowest conduction one. Under biaxial strain the crystal is a film on the named plane with a free face, and under uniaxial stress a bar along the named direction with free sides, both by linear elasticity. Slopes are for the printed orientation under each equivalent plane or direction. The series takes at each sign the one that lowers the energy most, as if the defect could turn. Each charge is oriented and turned by itself, so the difference of two charges' printed slopes needn't be a level's. The values hold only for the printed form and its copies under the host's symmetry. Any form on an unlike site or along an unlike bond (basal instead of along c, or the reverse) wasn't strained, though it can lie close in energy and have slopes of the other sign.", "notes": [], "host_crystal": {"space_group": "P6_3mc", "a_b_c_Å": {"HSE06": [3.185, 3.185, 5.178], "DD-r²SCAN": [3.171, 3.171, 5.157], "r²SCAN": [3.184, 3.184, 5.184]}, "volume_per_atom_Å3": {"HSE06": 11.37, "DD-r²SCAN": 11.23, "r²SCAN": 11.38}, "bulk_modulus_GPa": {"HSE06": 199, "DD-r²SCAN": 209, "r²SCAN": 196}, "elastic_constants_in_HSE06_GPa": {"C11": 368, "C12": 134, "C13": 96, "C33": 402, "C44": 101, "C66": 117}, "band_gap_eV": {"HSE06": 3.22, "DD-r²SCAN": 3.81, "r²SCAN": 2.37}, "gap_under_pressure_meV_per_GPa": {"HSE06": 38.6, "DD-r²SCAN": 37.6, "r²SCAN": 35.7, "G₀W₀": 46.2}, "dipole_to_add_per_unit_charge_for_the_conduction_band_in_HSE06_eV": [5.9, 5.9, 11.2, 0.0, 0.0, 0.0]}, "states": [{"charge": 0, "net_spin_μB": 4, "structure_in_HSE06": {"point_group_within_0.04_Å": "m", "in_words": "One Fe has 4 N at 1.85 to 1.93 Å, and lies on a site of Ga, which in the perfect crystal has 4 neighbours at a mean 1.95 Å. One Mg has 4 N at 2.02 to 2.14 Å, and lies on a site of Ga, which in the perfect crystal has 4 neighbours at a mean 1.95 Å. The largest moments, in μB, are 3.63 on Fe and 0.13 on N.", "nearest_atoms_Å": ["Fe 0.00 -0.93 -1.27", "Mg 0.00 0.93 1.27", "N 0.00 -1.10 0.57", "N 1.59 -1.83 -1.88", "N 0.00 0.89 -1.92", "N -1.59 -1.83 -1.88", "N 1.67 1.86 0.64", "N -1.67 1.86 0.64", "N 0.00 0.89 3.32"]}, "Bader_charges_and_volumes_in_HSE06": "Fe +1.60 e and 9.1 Å³; Mg +1.69 e and 5.1 Å³; the perfect host's Ga +1.69 e and 9.1 Å³; the perfect host's N -1.69 e and 13.7 Å³", "elastic_dipole_eV": {"HSE06": [6.0, 3.6, 1.0, -2.1, 0.0, 0.0], "DD-r²SCAN": [6.6, 4.5, 1.2, -2.0, 0.0, 0.0], "r²SCAN": [5.6, 1.9, 1.8, -2.2, 0.0, 0.0]}, "relaxation_volume_Å3": {"HSE06": 2.9, "DD-r²SCAN": 3.1, "r²SCAN": 2.5}, "slopes_of_the_formation_energy": {"meV_per_%_of_biaxial_strain": {"(0 0 1)": {"HSE06": -92, "DD-r²SCAN": -105, "r²SCAN": -66}}, "meV_per_%_of_strain_under_uniaxial_stress": {"[1 0 0]": {"HSE06": -47, "DD-r²SCAN": -49, "r²SCAN": -47}, "[1 1 0], [0 1 0]": {"HSE06": -23, "DD-r²SCAN": -29, "r²SCAN": -10}}}}, {"charge": -1, "net_spin_μB": 5, "structure_in_HSE06": {"point_group_within_0.04_Å": "m", "in_words": "One Fe has 4 N at 1.92 to 1.98 Å, and lies on a site of Ga, which in the perfect crystal has 4 neighbours at a mean 1.95 Å. One Mg has 4 N at 2.03 to 2.05 Å, and lies on a site of Ga, which in the perfect crystal has 4 neighbours at a mean 1.95 Å. The largest moments, in μB, are 4.03 on Fe, 0.20 on N, 0.15 on N and 0.15 on N.", "nearest_atoms_Å": ["Fe -0.80 0.46 -1.28", "Mg 0.80 -0.46 1.28", "N -0.88 0.51 0.63", "N 0.82 -0.47 -1.92", "N -0.79 2.33 -1.94", "N -2.41 -0.48 -1.94", "N 0.80 -2.39 0.64", "N 2.47 0.50 0.64", "N 0.80 -0.46 3.33"]}, "Bader_charges_and_volumes_in_HSE06": "Fe +1.60 e and 9.5 Å³; Mg +1.69 e and 5.0 Å³", "elastic_dipole_eV": {"HSE06": [4.8, 4.8, 5.4, 0.1, -0.1, 0.0], "DD-r²SCAN": [5.2, 5.2, 5.8, 0.1, -0.1, 0.0], "r²SCAN": [4.3, 4.2, 5.2, 0.1, -0.2, 0.0]}, "relaxation_volume_Å3": {"HSE06": 4.0, "DD-r²SCAN": 4.1, "r²SCAN": 3.7}, "relaxation_volume_with_the_Fermi_level_at_the_conduction_band_Å3": {"HSE06": -2.2, "DD-r²SCAN": -1.9, "r²SCAN": -2.0}, "slopes_of_the_formation_energy": {"meV_per_%_of_biaxial_strain": {"(0 0 1)": {"HSE06": -70, "DD-r²SCAN": -76, "r²SCAN": -61}}, "meV_per_%_of_strain_under_uniaxial_stress": {"[1 0 0], [1 1 0], [0 1 0]": {"HSE06": -24, "DD-r²SCAN": -26, "r²SCAN": -20}}}}], "levels": [{"transition": "(0/-1)", "above_the_valence_band_eV": {"HSE06": 0.59, "DD-r²SCAN": 0.76, "r²SCAN": 0.57}, "growth_of_its_distance_from_the_valence_band_meV_per_GPa": {"HSE06": 7, "DD-r²SCAN": 6, "r²SCAN": 7}, "growth_of_its_distance_from_the_conduction_band_meV_per_GPa": {"HSE06": 31, "DD-r²SCAN": 31, "r²SCAN": 28}}], "agreement_of_the_methods": "Each of the defect's volumes and slopes has 3 methods. Of the 10 that aren't close to zero, they agree on every sign, and their range is a median 17% of the largest size. They agree on the order of the charges' volumes.", "series_in_HSE06": {"hydrostatic_pressure": {"volume_change_%": [-1.5, 0.0, 1.5], "pressure_GPa": [3.09, 0.0, -2.88], "band_gap_eV": [3.341, 3.225, 3.11], "charge_0": {"change_in_formation_energy_meV": [52, 0, -55], "mean_distance_from_Fe_to_its_4_nearest_N_Å": [1.899, 1.909, 1.92], "mean_distance_from_Mg_to_its_4_nearest_N_Å": [2.042, 2.055, 2.068]}, "charge_-1": {"change_in_formation_energy_meV": [74, 0, -76], "mean_distance_from_Fe_to_its_4_nearest_N_Å": [1.954, 1.963, 1.973], "mean_distance_from_Mg_to_its_4_nearest_N_Å": [2.028, 2.041, 2.054]}, "(0/-1)_above_the_valence_band_eV": [0.613, 0.591, 0.569]}, "biaxial_strain_on_(0 0 1)": {"strain_%": [-2.0, -1.0, 0.0, 1.0, 2.0], "stress_GPa": [-9.77, -4.71, 0.0, 4.37, 8.4], "volume_change_per_unit_strain": 1.52, "band_gap_eV": [3.321, 3.282, 3.225, 3.094, 2.944], "rise_of_the_valence_top_beyond_its_mean_slope_meV": [15, 4, 0, 62, 137], "charge_0": {"change_in_formation_energy_meV": [117, 75, 0, -105, -230], "mean_distance_from_Fe_to_its_4_nearest_N_Å": [1.888, 1.898, 1.909, 1.921, 1.933], "mean_distance_from_Mg_to_its_4_nearest_N_Å": [2.025, 2.04, 2.055, 2.069, 2.083]}, "charge_-1": {"change_in_formation_energy_meV": [108, 62, 0, -136, -293], "mean_distance_from_Fe_to_its_4_nearest_N_Å": [1.942, 1.953, 1.963, 1.974, 1.985], "mean_distance_from_Mg_to_its_4_nearest_N_Å": [2.014, 2.027, 2.041, 2.056, 2.07]}, "(0/-1)_above_the_valence_band_eV": [0.582, 0.578, 0.591, 0.56, 0.528]}, "uniaxial_stress_along_[1 0 0]_unless_another_is_named": {"strain_%": [-1.0, 0.0, 1.0], "stress_GPa": [-3.15, 0.0, 3.02], "volume_change_per_unit_strain": 0.52, "band_gap_eV": [3.206, 3.225, 3.166], "rise_of_the_valence_top_beyond_its_mean_slope_meV": [39, 0, 36], "charge_0": {"direction": ["[1 1 0]", null, "[1 0 0]"], "change_in_formation_energy_meV": [16, 0, -49], "mean_distance_from_Fe_to_its_4_nearest_N_Å": [1.905, 1.909, 1.913], "mean_distance_from_Mg_to_its_4_nearest_N_Å": [2.05, 2.055, 2.06]}, "charge_-1": {"direction": ["[1 1 0]", null, "[1 0 0]"], "change_in_formation_energy_meV": [-18, 0, -62], "mean_distance_from_Fe_to_its_4_nearest_N_Å": [1.96, 1.963, 1.967], "mean_distance_from_Mg_to_its_4_nearest_N_Å": [2.036, 2.041, 2.046]}, "(0/-1)_above_the_valence_band_eV": [0.556, 0.591, 0.578]}}, "run_times": ["HSE06 relaxation and search for lower states of the perfect supercell, in the DFT code (300 atoms): 44 s on one H100.", "HSE06 relaxation and search for lower states, in the DFT code, 2 runs (300 atoms): 52 to 62 s each on one H100.", "HSE06 relaxations and searches for lower states under strain of the perfect supercell, in the DFT code, 4 runs (300 atoms): 83 to 145 s each on one H200.", "HSE06 relaxations and searches for lower states under strain, in the DFT code, 2 runs (300 atoms): 322 to 450 s each on one H100.", "DD-r²SCAN relaxation and search for lower states of the perfect supercell, in the DFT code (300 atoms): 58 s on one H200.", "DD-r²SCAN relaxation and search for lower states, in the DFT code, 2 runs (300 atoms): 62 to 94 s each on one H100.", "r²SCAN relaxation and search for lower states of the perfect supercell, in the DFT code (300 atoms): 103 s on 32 vCPUs (AMD EPYC).", "r²SCAN relaxation and search for lower states, in the DFT code, 2 runs (300 atoms): 250 to 318 s each on 32 vCPUs (AMD EPYC 9755, Intel Xeon Platinum 8488C)."]}